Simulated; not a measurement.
{"title": "Ordered monolayers of R–PO(OH)₂ (R = biphenyl-4-yl) on bare W(110)", "method": "Plane-wave PAW DFT in VASP 6.6.1, at 0 K with no vibrations. rev-vdW-DF2 relaxed the structures, and r²SCAN+rVV10, optB88-vdW and BEEF-vdW are single points on those. The three vdW-DFs use VASP's recommended PAW datasets at 500 eV, and r²SCAN+rVV10 harder ones at 600 eV. The single points have real-space projectors, a dipole correction and on a metal a finer mesh of k-points than the relaxations. Smearing is Gaussian, of 0.15 eV on a metal and otherwise 0.03, and energies are extrapolated to none. At each density, rigid molecules with extended chains were packed from random starts, the learned potential PET-MAD-S with D3 relaxed and varied the best of those, and DFT relaxed the lowest few. The free molecule is the lowest of up to four conformers, with its chain extended. A second search on the potential began from the lowest arrangements of the heads and their protons that it had found with ethyl tails.", "known_errors": "This kind of calculation missed our marks against measured monolayers, each of which was compared at its measured density, or else at the one with the lowest energy per molecule. For 33 layers the change of work function was off by 0.5 to 0.6 eV (69 to 87%, by the functional), mostly too negative, which is about as poor as guessing one value. Only 8 of those were measured from a clean face, and there rev-vdW-DF2 was off by 0.4 eV (56%). The tilts of 22 were off by 23° (109%), mostly too large. The thicknesses of 13 were off by 18%, and the densities of 18 by 19%, both mostly too small. The energies are unchecked. A second, harder search of 55 random layers found a packing over 0.1 eV lower for 3 of them, by up to 0.3 eV (16%). It moved their changes of work function, which depend strongly on the packing, by about 0.14 eV (12%) on average, and by up to 1.6 eV. Finer k-points moved 16 layers' energies by at most 0.02 eV (0.3% on average). The layer is a perfect crystal with at most three molecules in its cell, on a flat face. So small a cell can space the heads unevenly, which overstates a layer's crowding. A real layer has disordered chains, domains and pinholes, and may rebuild the face, as thiolates do on Cu, Ag and Au by binding adatoms. The search started from the stated form of the head, with acidic protons free to move, so another form may be lower. No barrier to forming the layer, or to its falling apart, was calculated. The energies leave out the entropy that a gas loses on binding, and any solvent, so they don't by themselves say which density forms. ", "face": {"name": "bare W(110)", "made": "The slab was cut from the bulk crystal, with 4 atomic layers. The lowest 2 are held at the bulk's places. It keeps the lattice constants of r²SCAN+rVV10, and was relaxed again in each layer's own cell."}, "molecule": {"formula": "C₁₂H₁₁O₃P", "smiles": "OP(=O)(O)c1ccc(cc1)c1ccccc1", "R": "biphenyl-4-yl"}, "equation": "R–PO(OH)₂ → RPO₃H* + ½ H₂", "notation": "* marks what is on the face, and a negative energy is downhill from the clean face and the gas. A tilt is from the face's normal, and the thickness runs from the clean face's highest atom to each molecule's highest, both other than H, and is averaged over the cell's molecules. The change of work function is that of the vacuum level over the face, against that under the slab.", "layers": [{"molecules_per_nm²": 4.72, "area_per_molecule_Å²": 21.2, "molecules_in_the_cell": 2, "k_points": "5×8", "energy_of_the_equation_per_molecule_eV": {"rev-vdW-DF2": -3.6, "r²SCAN+rVV10": -3.86, "optB88-vdW": -3.95, "BEEF-vdW": -2.78}, "energy_per_area_in_rev-vdW-DF2_eV_per_nm²": -17.0, "change_of_work_function_eV": {"rev-vdW-DF2": -2.63, "r²SCAN+rVV10": -2.86, "optB88-vdW": -2.57, "BEEF-vdW": -2.56}, "work_function_of_the_clean_slab_eV": {"rev-vdW-DF2": 5.07, "r²SCAN+rVV10": 5.01, "optB88-vdW": 5.06, "BEEF-vdW": 5.06}, "tilt_of_each_tail_degrees": [11, 12], "thickness_Å": 11.5, "each_molecule's_bonds_to_the_face_Å": ["O–W 2.20, O–W 2.23, O–W 2.32", "O–W 2.16, O–W 2.24, O–W 2.30"], "packings_relaxed_with_the_potential": 238, "DFT's_other_packings_above_it_eV_per_molecule": [0.08]}, {"molecules_per_nm²": 4.04, "area_per_molecule_Å²": 24.7, "molecules_in_the_cell": 2, "k_points": "4×9", "energy_of_the_equation_per_molecule_eV": {"rev-vdW-DF2": -3.36, "r²SCAN+rVV10": -3.6, "optB88-vdW": -3.67, "BEEF-vdW": -2.76}, "energy_per_area_in_rev-vdW-DF2_eV_per_nm²": -13.6, "change_of_work_function_eV": {"rev-vdW-DF2": -2.8, "r²SCAN+rVV10": -3.03, "optB88-vdW": -2.74, "BEEF-vdW": -2.69}, "work_function_of_the_clean_slab_eV": {"rev-vdW-DF2": 5.07, "r²SCAN+rVV10": 5.02, "optB88-vdW": 5.07, "BEEF-vdW": 5.07}, "tilt_of_each_tail_degrees": [14, 14], "thickness_Å": 11.4, "each_molecule's_bonds_to_the_face_Å": ["O–W 2.15, O–W 2.28, O–W 2.35", "O–W 2.14, O–W 2.21, O–W 2.47"], "packings_relaxed_with_the_potential": 238, "DFT's_other_packings_above_it_eV_per_molecule": [0.03, 0.1, 0.13]}, {"molecules_per_nm²": 3.54, "area_per_molecule_Å²": 28.3, "molecules_in_the_cell": 1, "k_points": "7×9", "energy_of_the_equation_per_molecule_eV": {"rev-vdW-DF2": -3.33, "r²SCAN+rVV10": -3.56, "optB88-vdW": -3.7, "BEEF-vdW": -2.79}, "energy_per_area_in_rev-vdW-DF2_eV_per_nm²": -11.8, "change_of_work_function_eV": {"rev-vdW-DF2": -2.17, "r²SCAN+rVV10": -2.34, "optB88-vdW": -2.14, "BEEF-vdW": -2.1}, "work_function_of_the_clean_slab_eV": {"rev-vdW-DF2": 5.1, "r²SCAN+rVV10": 5.02, "optB88-vdW": 5.06, "BEEF-vdW": 5.05}, "tilt_of_each_tail_degrees": [40], "thickness_Å": 9.9, "each_molecule's_bonds_to_the_face_Å": ["O–W 2.10, O–W 2.17"], "packings_relaxed_with_the_potential": 234, "DFT's_other_packings_above_it_eV_per_molecule": [0.17]}], "between_the_densities": {"molecules_per_nm²_with_the_lowest_energy_per_molecule": {"rev-vdW-DF2": 4.72, "r²SCAN+rVV10": 4.72, "optB88-vdW": 4.72, "BEEF-vdW": 3.54}, "one_density_is_within_0.05_eV_of_the_lowest_in_every_method": true, "energy_of_each_added_molecule_eV": {"from 3.54 to 4.04 per nm²": {"rev-vdW-DF2": -3.5, "r²SCAN+rVV10": -3.9, "optB88-vdW": -3.5, "BEEF-vdW": -2.6}, "from 4.04 to 4.72 per nm²": {"rev-vdW-DF2": -5.1, "r²SCAN+rVV10": -5.4, "optB88-vdW": -5.6, "BEEF-vdW": -2.9}}, "note": "An added molecule's energy is a small difference between two layers, which magnifies their errors several times."}, "structure_of_one_layer": {"molecules_per_nm²": 4.72, "cell_Å": [[0.0, 7.744, 0.0], [-5.476, 0.0, 0.0], [0.0, 0.0, 36.0]], "atoms_Å": ["W -1.83 1.29 1.00 held", "W -0.91 2.58 3.24 held", "W 0.00 3.87 5.49", "W -4.57 5.14 7.71", "W -2.74 3.87 1.00 held", "W -1.83 5.16 3.24 held", "W -0.91 6.46 5.50", "W -0.04 -0.03 7.74", "W -3.65 6.45 1.00 held", "W -2.74 0.00 3.24 held", "W -1.82 1.29 5.48", "W -0.87 2.60 7.73", "W -4.56 1.29 1.00 held", "W -3.65 2.58 3.24 held", "W -2.73 3.87 5.48", "W -1.81 5.18 7.67", "W 0.00 3.87 1.00 held", "W -4.56 5.16 3.24 held", "W -3.66 6.45 5.49", "W -2.78 0.01 7.67", "W -0.91 6.45 1.00 held", "W 0.00 0.00 3.24 held", "W -4.57 1.29 5.48", "W -3.61 2.58 7.64", "O -2.83 0.11 9.90", "P -1.62 -0.70 10.40", "O -0.25 -0.27 9.91", "O -1.91 -2.26 9.96", "C -1.67 -0.78 12.18", "C -0.62 -1.43 12.85", "C -0.70 -1.66 14.22", "C -1.81 -1.25 14.98", "C -2.84 -0.56 14.30", "C -2.78 -0.33 12.92", "C -1.90 -1.55 16.43", "C -0.91 -2.32 17.08", "C -0.97 -2.60 18.44", "C -2.04 -2.12 19.21", "C -3.04 -1.37 18.59", "C -2.97 -1.08 17.23", "H -2.90 -2.52 10.12", "H 0.25 -1.77 12.29", "H 0.14 -2.18 14.69", "H -3.72 -0.20 14.83", "H -3.61 0.17 12.42", "H -0.06 -2.71 16.52", "H -0.19 -3.20 18.89", "H -2.09 -2.34 20.28", "H -3.88 -0.99 19.17", "H -3.77 -0.47 16.79", "O -0.67 2.77 9.88", "P 0.63 3.36 10.40", "O 1.01 4.81 9.98", "O 1.91 2.51 9.88", "C 0.65 3.17 12.17", "C -0.40 2.47 12.80", "C -0.36 2.21 14.16", "C 0.72 2.63 14.96", "C 1.76 3.34 14.32", "C 1.73 3.60 12.96", "C 0.76 2.32 16.42", "C 1.80 2.77 17.25", "C 1.82 2.49 18.61", "C 0.79 1.74 19.19", "C -0.25 1.28 18.39", "C -0.26 1.56 17.02", "H 2.10 1.53 10.12", "H -1.24 2.13 12.20", "H -1.19 1.66 14.59", "H 2.63 3.69 14.89", "H 2.57 4.15 12.50", "H 2.62 3.37 16.84", "H 2.65 2.85 19.22", "H 0.81 1.51 20.26", "H -1.06 0.68 18.81", "H -1.10 1.18 16.43"]}, "run_times": ["rev-vdW-DF2 relaxation of a molecule in VASP, with the learned potential PET-MAD-S choosing the steps, 3 runs (27 atoms): 525 to 1,001 s each on 32 vCPUs (AMD EPYC).", "single points of a molecule in VASP, in rev-vdW-DF2, optB88-vdW, BEEF-vdW (27 atoms): 571 s on 32 vCPUs (AMD EPYC).", "single points of a molecule in VASP, in r²SCAN+rVV10 (27 atoms): 366 s on 32 vCPUs (AMD EPYC).", "rev-vdW-DF2 relaxation of a molecule in VASP, with the learned potential PET-MAD-S choosing the steps (2 atoms): 160 s on 8 vCPUs (AMD EPYC).", "single points of a molecule in VASP, in rev-vdW-DF2, optB88-vdW, BEEF-vdW (2 atoms): 206 s on 8 vCPUs (AMD EPYC).", "single points of a molecule in VASP, in r²SCAN+rVV10 (2 atoms): 183 s on 8 vCPUs (AMD EPYC).", "search over packings with the learned potential PET-MAD-S and D3, 12 runs (48 to 80 atoms): 205 to 776 s each on 32 vCPUs (AMD EPYC, Intel Xeon).", "rev-vdW-DF2 relaxation in VASP, with the learned potential PET-MAD-S choosing the steps, 8 runs (76 to 80 atoms): 1,075 to 2,240 s each on 32 vCPUs (AMD EPYC, Intel Xeon).", "rev-vdW-DF2 relaxation in VASP, with the learned potential PET-MAD-S choosing the steps, 14 runs (16 to 42 atoms): 899 to 3,981 s each on 16 vCPUs (AMD EPYC).", "single points in VASP, in rev-vdW-DF2, optB88-vdW, BEEF-vdW, 4 runs (76 to 80 atoms): 3,135 to 4,955 s each on 32 vCPUs (AMD EPYC, Intel Xeon).", "single points in VASP, in r²SCAN+rVV10, 6 runs (16 to 80 atoms): 2,946 to 13,256 s each on 32 vCPUs (AMD EPYC).", "single points in VASP, in rev-vdW-DF2, with spin, 2 runs (76 to 80 atoms): 1,187 to 1,567 s each on 32 vCPUs (AMD EPYC).", "single points in VASP, in rev-vdW-DF2, optB88-vdW, BEEF-vdW, 6 runs (16 to 42 atoms): 2,032 to 3,674 s each on 16 vCPUs (AMD EPYC, Intel Xeon).", "search over packings with the learned potential PET-MAD-S and D3, 6 runs (28 to 42 atoms): 120 to 230 s each on 16 vCPUs (AMD EPYC, Intel Xeon).", "single points in VASP, in rev-vdW-DF2, with spin (42 atoms): 945 s on 16 vCPUs (AMD EPYC)."]}